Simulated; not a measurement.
{"formula": "NbIrS4", "space_group": "Pmn2_1", "property": "Seebeck coefficient against doping and temperature", "of": {"carriers": "electrons"}, "method": {"name": "Boltzmann equation at a constant relaxation time, on r²SCAN's bands with spin–orbit coupling and without rVV10", "program": "The DFT code and BoltzTraP2 26.3.1", "known_error": "In our tests on 18 doped crystals with gaps under 1 eV in r²SCAN, it missed 76 measured coefficients by 24 μV/K in the median, and nine in ten by under 100. Our checks add no k-points between the lines that a note describes, so a value can occasionally be off by several times what they show, above all where many bands cross near an edge, as in a supercell."}, "notes": ["The undoped values hang on the gap, and the coefficient above all on the assumption that electrons and holes have the same relaxation time.", "Each mass is that of one parabolic band with as many electrons and the same conductivity or Seebeck coefficient. Those are of the electrons alone, and count the undoped crystal's own among them.", "While one sign of carrier conducts, the coefficient depends on how the relaxation time changes with energy, and not on its length. The second set of values has scattering in proportion to the density of states, which in doped crystals missed measurements by more, nearly always falling short, and sometimes had the wrong sign.", "The highest power factor is sought among the dopings of 10¹⁷ to 10²¹ per cm³ that give the coefficient the carriers' own sign, and leave the Fermi level within 0.5 eV of the gap.", "Doping only moves the Fermi level in the static crystal's bands, which is crude at 10²¹ per cm³. Phonon drag and polarons are left out, and whether the crystal can be so doped or so heated isn't calculated."], "caution": "Some of these results are doubtful; see the notes after them.", "structure": {"cell": {"a": 3.474, "b": 11.287, "c": 11.796}, "sites": [["Ir", "2a", 0, 0.0348, 0], ["Ir", "2a", 0, 0.2421, 0.496], ["Nb", "2a", 0, 0.5507, 1.0029], ["Nb", "2a", 0, 0.7575, 0.4954], ["S", "2a", 0, 0.0583, 0.3949], ["S", "2a", 0, 0.1867, 0.8596], ["S", "2a", 0, 0.3487, 0.1102], ["S", "2a", 0, 0.3921, 0.6385], ["S", "2a", 0, 0.5555, 0.3895], ["S", "2a", 0, 0.7003, 0.8656], ["S", "2a", 0, 0.8513, 0.1004], ["S", "2a", 0, 0.9093, 0.6308]], "relaxed_in": "r²SCAN+rVV10", "starting_structure": "a guess, made by putting other elements into another crystal's structure, and relaxing or resizing it with learned potentials"}, "values": {"net_doping_per_cm3": [1e+18, 1e+19, 1e+20, 1e+21], "seebeck_coefficient_microvolt_per_K": {"300 K": [-613, -428, -234, -62], "600 K": [-165, -287, -293, -110], "900 K": [-153, -172, -256, -134]}, "seebeck_coefficient_with_scattering_by_density_of_states_microvolt_per_K": {"300 K": [-569, -385, -210, -57], "600 K": [-166, -283, -286, -108], "900 K": [-181, -197, -263, -138]}, "seebeck_coefficient_by_axis_microvolt_per_K": {"a": {"300 K": [-627, -435, -240, -64], "600 K": [-302, -370, -300, -112], "900 K": [-236, -248, -284, -136]}, "b": {"300 K": [-508, -373, -174, 12], "600 K": [295, 188, -179, -20], "900 K": [221, 213, 84, -37]}, "c": {"300 K": [-490, -339, -149, -100], "600 K": [315, 194, -215, -101], "900 K": [238, 227, 58, -106]}}, "conductivity_over_relaxation_time_1e18_per_ohm_m_s": {"300 K": [0.023, 0.22, 2.2, 20], "600 K": [0.32, 0.4, 2.1, 20], "900 K": [1.6, 1.7, 2.7, 20]}, "conductivity_over_relaxation_time_by_axis_1e18_per_ohm_m_s": {"a": {"300 K": [0.061, 0.6, 5.9, 57], "600 K": [0.75, 1.0, 5.9, 59], "900 K": [3.9, 4.2, 7.5, 59]}, "b": {"300 K": [0.0057, 0.054, 0.48, 1.3], "600 K": [0.17, 0.13, 0.29, 1.2], "900 K": [0.61, 0.58, 0.44, 1.0]}, "c": {"300 K": [0.002, 0.019, 0.14, 0.69], "600 K": [0.055, 0.045, 0.098, 0.73], "900 K": [0.25, 0.23, 0.18, 0.69]}}, "undoped_seebeck_coefficient_microvolt_per_K": {"300 K": -177, "600 K": -147, "900 K": -151}, "undoped_seebeck_coefficient_with_scattering_by_density_of_states_microvolt_per_K": {"300 K": -175, "600 K": -149, "900 K": -179}, "undoped_seebeck_coefficient_by_axis_microvolt_per_K": {"a": {"300 K": -449, "600 K": -290, "900 K": -234}, "b": {"300 K": 473, "600 K": 304, "900 K": 222}, "c": {"300 K": 410, "600 K": 324, "900 K": 239}}, "undoped_conductivity_over_relaxation_time_1e18_per_ohm_m_s": {"300 K": 0.0039, "600 K": 0.32, "900 K": 1.6}, "undoped_conductivity_over_relaxation_time_by_axis_1e18_per_ohm_m_s": {"a": {"300 K": 0.0082, "600 K": 0.73, "900 K": 3.9}, "b": {"300 K": 0.0027, "600 K": 0.17, "900 K": 0.62}, "c": {"300 K": 0.00076, "600 K": 0.057, "900 K": 0.25}}, "undoped_carriers_of_each_sign_per_cm3": {"300 K": 1.1e+17, "600 K": 9.7e+18, "900 K": 5.4e+19}, "fermi_level_above_the_conduction_band_bottom_eV": {"300 K": [-0.12, -0.06, 0.01, 0.13], "600 K": [-0.17, -0.15, -0.05, 0.13], "900 K": [-0.17, -0.17, -0.1, 0.12]}, "conductivity_mass_in_electron_masses": {"300 K": [1.3, 1.3, 1.3, 1.4], "600 K": [1.3, 1.3, 1.4, 1.4], "900 K": [1.4, 1.4, 1.4, 1.4]}, "seebeck_mass_in_electron_masses": {"300 K": [2.8, 2.8, 2.8, 2.1], "600 K": [2.4, 2.4, 2.3, 2.0], "900 K": [2.1, 2.1, 2.0, 1.8]}, "highest_power_factor_over_relaxation_time_1e10_W_per_m_K2_s": {"300 K": 13, "600 K": 27, "900 K": 38}, "doping_at_that_power_factor_per_cm3": {"300 K": 2e+20, "600 K": 5e+20, "900 K": 7e+20}, "seebeck_coefficient_at_that_power_factor_microvolt_per_K": {"300 K": -168, "600 K": -164, "900 K": -166}, "gap_of_these_bands_eV": 0.37}, "ground_state": {"method": "r²SCAN+rVV10", "program": "dft", "energy_above_hull_meV_per_atom": 0, "magnetic_order": "none"}, "notes_on_the_results": {"notes": ["The undoped crystal's own electrons and holes change the coefficient by 10 μV/K or more up to 10¹⁸ per cm³ at 300 K, up to 10¹⁹ at 600 K and up to 10²⁰ at 900 K, and the second set's often at heavier doping and lower temperature too. Those values hang on the gap, and on giving electrons and holes the same relaxation time. r²SCAN usually makes a gap too narrow. HSE06 gives these bands a gap of 0.85 eV.", "The bands have a gap of 0.37 eV, against a gap of 0.38 eV without spin–orbit coupling.", "Within 0.3 eV of their bottom, the conduction bands have minima at Γ (one valley), at Γ (one valley, 0.01 eV higher), at Γ (one valley, 0.12 eV higher) and at the zone-boundary point k = (0, 0.5, 0) (one valley, 0.19 eV higher). Here k is in the reciprocal axes of the conventional cell. Valleys with a barrier of under 15 meV between them count as one. Where two bands cross, the interpolation can make the crossing look like a valley.", "The sums count the calculated bands' states within 1.2 eV of the band edges, with BoltzTraP2's limit on the Fermi function's argument (fd._FD_XMAX) set to 60. For the second set, our script finds the mean squared velocity at each energy in bins of 0.005 meV, on up to eight randomly shifted k-meshes.", "BoltzTraP2 interpolated the bands from 456 k-points that symmetry leaves distinct, and misses further points near the edges by about 1 meV. The crystal's lattice planes lie up to 11.8 Å apart, so each k-point near a band edge was put on a line of 16 across the zone, at right angles to those planes. As a check, the sums were repeated with lines of half as many, and with a Fourier series that is smoother from one line to the next, each time with other random shifts. That changes the given tables of Seebeck coefficients and conductivities by 3% or less, with a coefficient's size taken as at least 86 μV/K and at most 500.", "The values without an axis are for grains of all orientations side by side. It can conduct under 5% as well along b and along c as it does at best, so the coefficient there is of little use, and a few carriers of the other sign can set it.", "The remaining notes are on the crystal's structure and ground state.", "Learned potentials relaxed some other structures of this formula and put them higher, and DFT didn't calculate them, so one may still be lower.", "In r²SCAN+rVV10, a gap as narrow as this crystal's is often half the real one, or less."]}, "run_times": {"this_property": ["r²SCAN single point (24 atoms, 24 k-points): 26 s on 4 vCPUs (AMD EPYC).", "r²SCAN single point (24 atoms, 96 k-points): 27 s on 16 vCPUs (AMD EPYC).", "r²SCAN single point with band energies, 2 runs (24 atoms, 48 k-points): 17 s (bands at 12 k-points) and 56 s (bands at 88 k-points) on 16 vCPUs (AMD EPYC).", "r²SCAN+SOC single point with band energies, 3 runs (24 atoms, 40 k-points): from 1.9 min (bands at 81 k-points) to 2.4 min (bands at 66 k-points) on 16 vCPUs (Intel Xeon), summing to 6.5 min.", "r²SCAN+SOC single point with band energies, 2 runs (24 atoms, 40 k-points): 3.4 min (bands at 157 k-points) and 8.5 min (bands at 158 k-points) on 16 vCPUs (Intel Xeon).", "BoltzTraP2, band interpolation and Boltzmann transport, 3 runs (24 atoms, 32 bands): from 21 s (246 irreducible k-points) to 28 s (456 irreducible k-points) on 4 vCPUs (AMD EPYC), summing to 74 s.", "BoltzTraP2, band interpolation and search for valleys (24 atoms, 32 bands, 147 irreducible k-points): 3 s on 4 vCPUs (AMD EPYC).", "Together these used 5.5 vCPU-hours."]}}